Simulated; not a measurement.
{"series": "Adsorption of ZrCl4 on F-ended (0001) faces of semiconductors", "what_changes": "the compound", "about": "These values are gathered from the members' own records, and the series may have further members that aren't given here. A pair of members is compared in the methods that have both. The methods disagree on it if two put it in opposite orders, each by more than any stated margin, and it's otherwise too close to tell if one is within that margin. Signs are counted likewise. A percentage is null where the mean size is within the margin. Agreement between methods doesn't show that they're right.", "quantities": [{"quantity": "adsorption energy, in eV", "methods_and_checks": ["Plane-wave PAW DFT, with one adsorbate in a periodic slab's cell. A learned potential proposed the poses, r²SCAN+rVV10 relaxed the best, and the other functionals took its lowest structure, which they relaxed again on metals and left as it was elsewhere, so another form may be lower in them. Each value is for the lowest structure found in which the adsorbate stays whole, counted from the clean slab and the free adsorbate, and is negative for binding. A member that reacted in every start, or in effect in its lowest structure, is missing. Reactions weren't searched for and no barrier was calculated, so a member with no remark on a lower product may be only metastable too. Members can also differ in their cell, as each one's coverage shows, and unlike surfaces in their slab's thickness and in how fully they're ended."], "members": [{"member": "AlN(0001), with three F for every four top Al atoms", "note": "1.0 per nm²; Zr bonded to the surface's F at 2.13 Å, with 5 Al–F bonds of the slab opened; its class is unchecked against measurements", "r²SCAN+rVV10": -3.45, "rev-vdW-DF2": -2.85, "RPBE-D3": -2.83, "HSE06-D3": -3.65, "ωB97M-V": -3.4}, {"member": "GaN(0001), with three F for every four top Ga atoms", "note": "1.0 per nm²; Zr bonded to the surface's F at 2.09 Å, with 5 Ga–F bonds of the slab opened; its class is unchecked against measurements", "r²SCAN+rVV10": -3.09, "rev-vdW-DF2": -2.51, "RPBE-D3": -2.37, "HSE06-D3": -3.26, "ωB97M-V": -3.16}, {"member": "fluorinated wurtzite ZnO(0001), with 5.6 bridging F per nm²", "note": "0.9 per nm²; Zr bonded to the surface's F at 2.07 Å, with 4 Zn–F bonds of the slab opened; the search also met a lower product of a reaction, at -3.09 eV in r²SCAN+rVV10; its class is unchecked against measurements", "r²SCAN+rVV10": -2.97, "rev-vdW-DF2": -2.53, "RPBE-D3": -2.45, "HSE06-D3": -3.14, "ωB97M-V": -3.03}], "agreement": {"margin": 0.05, "all methods": {"on_each_member's_sign": {"agree": 3, "disagree": 0}, "on_each_pair's_order": {"agree": 2, "disagree": 1}}, "rev-vdW-DF2 against r²SCAN+rVV10": {"on_each_member's_sign": {"agree": 3, "disagree": 0}, "on_each_pair's_order": {"agree": 2, "disagree": 0, "too_close_to_tell": 1}, "mean_difference": 0.54, "mean_absolute_difference_as_percent_of_the_mean_size": 17.0, "mean_absolute_difference_in_changes_between_members_as_percent_of_their_mean_size": 33.3}, "RPBE-D3 against r²SCAN+rVV10": {"on_each_member's_sign": {"agree": 3, "disagree": 0}, "on_each_pair's_order": {"agree": 2, "disagree": 1}, "mean_difference": 0.62, "mean_absolute_difference_as_percent_of_the_mean_size": 19.6, "mean_absolute_difference_in_changes_between_members_as_percent_of_their_mean_size": 41.7}, "HSE06-D3 against r²SCAN+rVV10": {"on_each_member's_sign": {"agree": 3, "disagree": 0}, "on_each_pair's_order": {"agree": 3, "disagree": 0}, "mean_difference": -0.18, "mean_absolute_difference_as_percent_of_the_mean_size": 5.7, "mean_absolute_difference_in_changes_between_members_as_percent_of_their_mean_size": 6.2}, "ωB97M-V against r²SCAN+rVV10": {"on_each_member's_sign": {"agree": 3, "disagree": 0}, "on_each_pair's_order": {"agree": 3, "disagree": 0}, "mean_difference": -0.0267, "mean_absolute_difference_as_percent_of_the_mean_size": 1.9, "mean_absolute_difference_in_changes_between_members_as_percent_of_their_mean_size": 25.0}}}]}